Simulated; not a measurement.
{"reaction": "Ru(CH2CHCH2)2(cod) + HCOOH → Ru(CH2CHCH2)(HCOO)(cod) + CH3CHCH2", "what": "Protolysis in the gas: the HCOO of HCOOH takes the place of CH2CHCH2 on Ru, and that leaves with its H.", "abbreviations": {"cod": "1,5-cyclooctadiene, C8H12", "CH2CHCH2": "allyl", "HCOO": "formate"}, "about": "One reaction of two uncharged molecules in the gas. The first is a precursor for atomic layer or chemical vapour deposition, a fragment of one or the product of its earlier exchanges, and the other a co-reactant, etchant, by-product or radical that it may meet. Such reactions run where doses overlap, and are only analogues of those on a surface. The reaction was listed by rule, so the same pair may react faster in another way, and its molecules may never have been made. Each is taken as a monomer, though some, such as BH3 and many of Al's, dimerise. Formulas show which atoms are joined, and no multiple bonds.", "method": {"program": "PySCF 2.15.1, in Gaussian basis sets with density fitting. Elements beyond Kr have scalar-relativistic core potentials, and lighter ones no relativity.", "search": "The learned potential OrbMol-v2 searched each molecule's shapes, conformers and spins. It sought the path from random guesses with the bonds half made, and by drawing the free molecules together, and followed each saddle down on both sides. Isomers of one complex are taken to interconvert freely.", "structures": "The lowest few forms of each molecule and the lowest path's saddles were relaxed in ωB97X-D3(BJ), in def2-TZVP with def2-SVP on C and H. So were that path's intermediates, and the reactants' complex and the deepest one where the potential binds them by over 34 kJ/mol, in one whole spin. That functional also gave the harmonic vibrations (by finite differences), the dipoles, the Mayer bond orders and the Hirshfeld charges, whose free atoms are spherical, spin-restricted Hartree–Fock ones.", "energies": "Single points on those structures in def2-TZVPD, with no counterpoise correction. ωB97M-V is the main method, and each molecule has the spin that is lowest in it. Open shells are unrestricted, and so is a singlet saddle, pair's complex or molecule with a partly filled d shell, where ωB97X-D3(BJ) finds that lower. Those states were tested for stability only in that functional, from which the others start. The d⁰ molecules of Cr, Ru and Os were tested too, unless a doubt says otherwise, but are taken as open shells only where all four functionals prefer that by 8 kJ/mol or more, since exact exchange favours it. Other singlet molecules are restricted and untested. r²SCAN has no exact exchange, and usually puts barriers too low. Spin–orbit coupling is left out, but for the levels of free O, OH and halogen atoms, which are from separate first-order PBE0 runs in our DFT code.", "thermal_terms": "Ideal gases at 1 bar, of rigid rotors with unscaled harmonic vibrations, each in one conformer. The entropy of modes under about 100 cm⁻¹ is damped by Grimme's formula. All the methods share these terms.", "rates": "Transition-state theory from the free reactants over each saddle, with Eckart's tunnelling. That is in series with their meeting, as hard spheres 5 Å across, and with the products' parting, by detailed balance with such a meeting (or for a single product, with its falling apart at kT/h). They're forward rates, in the limit of high pressure, with any complex in a steady state. An error of 10 kJ/mol changes one eightfold at 300 °C. The shared entropies' error can be tenfold too, and isn't in the spread."}, "known_errors": ["Against measurements on small molecules, ωB97M-V missed three of our five marks. Its reaction enthalpies are off by 7 kJ/mol on average (8%) in 27 cases with no transition metal, which passed, and by 20 (24%) in 14 with one, which missed. Its 16 rates of abstraction are off threefold on average, which passed. Its 12 other rates are off twentyfold, and their changes between like cases by 106%, which missed. The worst are its only two of transition metals: Ti(NMe2)4 with NH3 is ten million times too slow, for no known reason, and Fe(CO)4 with H2, which changes spin, 20,000 times too fast. Its 20 activation energies are off by 7 kJ/mol (42%), which missed. In that order CCSD(T), which lacks that Ti case, is off by 6%, 16%, elevenfold, eightfold and 21%. Four more cases have no calculated rate. Nearly all the rates are of silanes and germanes, and none is of Mo, W, Ru, Rh or Ir, nor of an exchange between centres, a silylation, an addition to an oxo or a transfer of O.", "In 47 random cases with a rate, most of them small, a separate search from other random starts gave one over ten times higher in 1 (2%), by 300,000 times, and over ten times lower in 2.", "DFT refines only the potential's lowest saddle for a stage, unless that fails. "], "molecules": {"Ru(CH2CHCH2)2(cod)": {"spin": "singlet", "reacting_bonds": ["Ru–C 2.17 Å, order 0.49; summed over that group's 3 donor atoms, 1.85"], "charges_e": ["Ru +0.40"], "dipole_D": 0.11, "symmetry_number": 2}, "HCOOH": {"spin": "singlet", "reacting_bonds": ["H–O 0.97 Å, order 0.95"], "dipole_D": 1.52, "symmetry_number": 1}, "Ru(CH2CHCH2)(HCOO)(cod)": {"spin": "singlet", "reacting_bonds": ["Ru–O 2.17 Å, order 0.45; summed over that group's 2 donor atoms, 0.90"], "charges_e": ["Ru +0.46"], "dipole_D": 1.9, "symmetry_number": 1}, "CH3CHCH2": {"spin": "singlet", "reacting_bonds": ["H–C 1.10 Å, order 0.96"], "dipole_D": 0.39, "symmetry_number": 1}}, "reaction_enthalpy_at_298_K_kJ_mol": {"ωB97M-V": -30.2, "PW6B95-D3(BJ)": -27.2, "PBE0-D3(BJ)": -18.6, "r²SCAN-D4": -35.6, "range": "17.0 kJ/mol, 61% of their mean size", "signs": "agree"}, "of_which_zero_point_kJ_mol": -5.1, "reaction_entropy_at_298_K_J_mol_K": 29.1, "ωB97M-V_reaction_free_energy_at_1_bar_kJ_mol": {"100 °C": -40.8, "200 °C": -43.4, "300 °C": -45.9, "400 °C": -48.4}, "paths": [{"whole_spin": "singlet", "tries": 256, "path": "The lowest that one search found. A lower one may exist.", "another_search": "Those tries were in two searches, and the other's path is 5.0 powers of ten slower at 300 °C in ωB97M-V.", "stages": [{"saddle_between": "the reactants' complex and the products' complex, by descents on the potential, whose saddle is like this one", "imaginary_mode_cm-1": "1275i", "enthalpy_over_the_free_reactants_at_298_K_kJ_mol": {"ωB97M-V": 39.0, "PW6B95-D3(BJ)": 44.9, "PBE0-D3(BJ)": 38.8, "r²SCAN-D4": 26.4, "range": "18.5 kJ/mol, 50% of their mean size", "signs": "agree"}, "of_which_zero_point_kJ_mol": -9.1, "entropy_at_298_K_J_mol_K": -166.9, "parting": ["Ru–C 2.07 Å, order 0.64; summed over that group's 3 donor atoms, 1.99", "H–O 1.28 Å, order 0.41"], "forming": ["Ru–O 2.16 Å, order 0.41; summed over that group's 2 donor atoms, 0.46", "H–C 1.52 Å, order 0.35"], "other_bonds_between_the_two": ["Ru–H 2.02 Å, order 0.20"], "charge_on_the_first_reactants_atoms_e": 0.11, "structure_Å": "Ru 0.00 0.00 0.00; C -0.81 -2.10 -0.06; H -0.01 -2.85 -0.09; H -1.74 -2.51 0.37; C -1.03 -1.29 -1.25; H -2.06 -0.99 -1.47; C 0.02 -0.74 -2.01; H -0.26 -0.06 -2.83; H 0.94 -1.29 -2.19; C 0.08 2.15 -0.37; H 0.68 2.55 -1.19; H 0.28 2.58 0.62; C -1.20 1.65 -0.66; H -1.52 1.57 -1.71; C -1.91 0.95 0.35; H -1.87 1.32 1.38; H -2.85 0.45 0.08; C 5.12 0.09 1.10; H 6.18 0.00 0.82; C 4.65 -0.84 1.93; H 5.36 -1.62 2.24; C 3.25 -1.01 2.47; H 3.30 -1.62 3.39; H 2.81 -0.05 2.77; C 2.33 -1.75 1.49; H 2.83 -2.70 1.22; H 1.41 -2.06 2.01; C 1.99 -1.07 0.17; H 1.91 -1.80 -0.64; C 2.24 0.24 -0.25; H 2.34 0.37 -1.33; C 2.90 1.35 0.53; H 2.61 2.31 0.08; H 2.53 1.39 1.56; C 4.43 1.28 0.48; H 4.75 1.33 -0.58; H 4.84 2.19 0.94; O 0.32 0.56 2.07; C -0.21 -0.24 2.87; H -0.15 0.00 3.95; O -0.81 -1.31 2.55; H -0.69 -1.40 1.28"}]}], "rates": {"°C": [100, 200, 300, 400], "log10_rate_constant_cm3_per_molecule_and_s": {"ωB97M-V": [-20.2, -19.1, -18.3, -17.7], "PW6B95-D3(BJ)": [-21.0, -19.7, -18.8, -18.2], "PBE0-D3(BJ)": [-20.1, -19.1, -18.3, -17.7], "r²SCAN-D4": [-18.4, -17.7, -17.2, -16.7], "range": [2.6, 2.0, 1.6, 1.5]}, "ωB97M-V_log10_chance_per_collision": [-10.7, -9.7, -8.9, -8.4], "ωB97M-V_limited_at_300_°C_by": "a saddle", "ωB97M-V_tunnelling_factor_at_the_highest_saddle": [3.1, 2.0, 1.6, 1.4]}, "doubts": ["Some of these results are doubtful; see the notes after them."], "notes_on_the_results": {"doubts": ["On the potential the singlet saddle's descent towards the reactants stops in a strained form, about 20 kJ/mol over them. The way between the two wasn't sought, so the barrier may be higher.", "Only one of the two searches found the lowest saddle, and it found no other near it. So this pair's saddles are easily missed, and a far lower one may exist."]}, "run_times": ["search over shapes, conformers and spins, with the learned potential OrbMol-v2, 2 runs (33 to 37 atoms): 214 to 225 s each on 16 vCPUs (AMD EPYC).", "ωB97X-D3(BJ) relaxations and vibrations, and single points in four functionals, in PySCF, 2 runs (33 to 37 atoms): 5,528 to 7,292 s each on 16 vCPUs (AMD EPYC, Intel Xeon).", "search over shapes, conformers and spins, with the learned potential OrbMol-v2, 2 runs (5 to 9 atoms): 21 to 29 s each on 4 vCPUs (AMD EPYC).", "ωB97X-D3(BJ) relaxations and vibrations, and single points in four functionals, in PySCF, 2 runs (5 to 9 atoms): 63 to 117 s each on 4 vCPUs (AMD EPYC).", "search for a reaction's path, with the learned potential OrbMol-v2, 2 runs (42 atoms): 2,644 to 3,365 s each on 16 vCPUs (Intel Xeon).", "ωB97X-D3(BJ) saddle search and vibrations, and single points in four functionals, in PySCF, 2 runs (42 atoms): 7,848 to 9,076 s each on 32 vCPUs (AMD EPYC, Intel Xeon)."]}